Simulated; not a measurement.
{"series": "Adsorption of SiMe3(NHSiMe3) on monoclinic HfO₂(001)", "what_changes": "how the surface is ended", "about": "These values are gathered from the members' own records, and the series may have further members that aren't given here. A pair of members is compared in the methods that have both. The methods disagree on it if two put it in opposite orders, each by more than any stated margin, and it's otherwise too close to tell if one is within that margin. Signs are counted likewise. A percentage is null where the mean size is within the margin. Agreement between methods doesn't show that they're right.", "quantities": [{"quantity": "adsorption energy, in eV", "methods_and_checks": ["Plane-wave PAW DFT, with one adsorbate in a periodic slab's cell. A learned potential proposed the poses, r²SCAN+rVV10 relaxed the best, and the other functionals took its lowest structure, which they relaxed again on metals and left as it was elsewhere, so another form may be lower in them. Each value is for the lowest structure found in which the adsorbate stays whole, counted from the clean slab and the free adsorbate, and is negative for binding. A member that reacted in every start, or in effect in its lowest structure, is missing. Reactions weren't searched for and no barrier was calculated, so a member with no remark on a lower product may be only metastable too. Members can also differ in their cell, as each one's coverage shows, and unlike surfaces in their slab's thickness and in how fully they're ended."], "members": [{"member": "bare monoclinic HfO₂(001)", "note": "0.9 per nm²; C bonded to the surface's Hf at 2.55 Å, hydrogen-bonded, with 1 Hf–O bond of the slab opened; counted from a metastable form of the clean slab; the search also met a lower product of a reaction, at -3.08 eV in r²SCAN+rVV10; its class is unchecked against measurements", "r²SCAN+rVV10": -1.58, "rev-vdW-DF2": -1.16, "RPBE-D3": -1.17, "HSE06-D3": -1.82, "ωB97M-V": -1.56}, {"member": "fluorinated monoclinic HfO₂(001), with 7.6 bridging F per nm²", "note": "0.9 per nm²; C bonded to the surface's Hf at 2.85 Å; counted from a metastable form of the clean slab; its class is unchecked against measurements", "r²SCAN+rVV10": -1.09, "rev-vdW-DF2": -0.81, "RPBE-D3": -0.89, "HSE06-D3": -1.23, "ωB97M-V": -1.15}, {"member": "aminated monoclinic HfO₂(001), with 3.8 bridging NH₂ and 3.8 bridging OH per nm²", "note": "0.9 per nm²; H partly bonded to the surface's Hf at 2.74 Å, hydrogen-bonded; counted from a metastable form of the clean slab; its class is unchecked against measurements", "r²SCAN+rVV10": -0.94, "rev-vdW-DF2": -0.74, "RPBE-D3": -0.97, "HSE06-D3": -1.14, "ωB97M-V": -1.03}, {"member": "hydroxylated monoclinic HfO₂(001), with 7.6 bridging OH per nm²", "note": "0.9 per nm²; H partly bonded to the surface's Hf at 2.75 Å, hydrogen-bonded; its class is unchecked against measurements", "r²SCAN+rVV10": -1.03, "rev-vdW-DF2": -0.85, "RPBE-D3": -1.01, "HSE06-D3": -1.24, "ωB97M-V": -1.08}], "agreement": {"margin": 0.05, "all methods": {"on_each_member's_sign": {"agree": 4, "disagree": 0}, "on_each_pair's_order": {"agree": 3, "disagree": 2, "too_close_to_tell": 1}}, "rev-vdW-DF2 against r²SCAN+rVV10": {"on_each_member's_sign": {"agree": 4, "disagree": 0}, "on_each_pair's_order": {"agree": 5, "disagree": 0, "too_close_to_tell": 1}, "mean_difference": 0.27, "mean_absolute_difference_as_percent_of_the_mean_size": 23.3, "mean_absolute_difference_in_changes_between_members_as_percent_of_their_mean_size": 40.4}, "RPBE-D3 against r²SCAN+rVV10": {"on_each_member's_sign": {"agree": 4, "disagree": 0}, "on_each_pair's_order": {"agree": 3, "disagree": 2, "too_close_to_tell": 1}, "mean_difference": 0.15, "mean_absolute_difference_as_percent_of_the_mean_size": 14.2, "mean_absolute_difference_in_changes_between_members_as_percent_of_their_mean_size": 75.8}, "HSE06-D3 against r²SCAN+rVV10": {"on_each_member's_sign": {"agree": 4, "disagree": 0}, "on_each_pair's_order": {"agree": 5, "disagree": 0, "too_close_to_tell": 1}, "mean_difference": -0.197, "mean_absolute_difference_as_percent_of_the_mean_size": 17.0, "mean_absolute_difference_in_changes_between_members_as_percent_of_their_mean_size": 15.7}, "ωB97M-V against r²SCAN+rVV10": {"on_each_member's_sign": {"agree": 4, "disagree": 0}, "on_each_pair's_order": {"agree": 5, "disagree": 0, "too_close_to_tell": 1}, "mean_difference": -0.045, "mean_absolute_difference_as_percent_of_the_mean_size": 4.7, "mean_absolute_difference_in_changes_between_members_as_percent_of_their_mean_size": 17.2}}}]}